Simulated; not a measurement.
{"material": "Fm-3m HfB₁₂(110) on Ia-3 Y₂O₃(110)", "family": "metals on semiconductors and insulators", "design": {"substrate": "Y2O3", "film": "HfB12", "fit": 1}, "method": "One abrupt interface between two stoichiometric slabs in vacuum, at 0 K, with the film strained to the substrate. Indices are on the axes of each space group's standard setting. Each crystal was relaxed beforehand in r²SCAN+rVV10 in VASP. The learned potential PET-MAD ranked its faces and endings, and with D3 chose the arrangement, and but for magnetic metals and some other magnets set the film's thinning and inner displacements and each slab's far face, which DFT holds as they are. r²SCAN+rVV10 in our DFT code (PAW, 480 eV, dipole correction) relaxed up to 6 Å on each side of the interface, and the same atoms of each slab alone, for up to three pairs of endings. The values are those of the pair with the highest work of separation less the cost of its two cuts, which is the potential's less what the bare slabs gain in DFT. Band edges are those of the unstrained bulk crystals in HSE06, plus any spin–orbit shift from r²SCAN in VASP, lined up by the atoms' potentials in each slab's middle, and followed to the interface along any field there.", "check_against_measurements": {"summary": "The barriers were compared with published measurements on 249 pairs, whatever face was measured and with a pair's two barriers related by its measured gap, and were 0.45 eV off for electrons and 0.53 for holes (root mean square), with the largest misses on wide gaps. Their differences between two substrates under one metal beat predicting none, though for electrons only narrowly without the gaps of over 5 eV, but those between two metals on one substrate didn't: they were 0.44 eV off against 0.38, though 70% of those measured at 0.2 eV or more had the right sign. The works were compared with those of 62 pairs, mostly from liquid drops on ceramics or glass and then raised by 28% (the median by which the solid metals' calculated surface energies exceed their liquids' measured surface tensions), and were 0.76 J/m² too high on average, most of all on nitrides, SiC and diamond, and their differences were worse than predicting none (1.04 against 0.54 J/m²). The dipole is unchecked. Where two metals' barriers were calculated to differ by 0.65 eV or more, the measured difference was typically a third of that, so a ranking of metals is the calculation's, and may not hold in real contacts. The 25 electron barriers that were calculated at 0.6 eV or less, with 1.5 eV or more for holes, were 0.5 eV too low on average. About a fifth of the library was added after this comparison: most of its magnets, ordered alloys and semimetals, every crystal of over 24 atoms, and those with Pr, Nd or a noble gas. Eleven electron barriers with those metals, seven of them Cr's, were then 0.77 eV off, or 0.43 without Cr on BN, which was 2.2 eV too low. Three more were stopped unfinished.", "properties": {"electron barrier": {"bar": "missed, with an error in a change of substrate of 0.63 eV, against a bar of 0.40 and 1.31 for predicting no change", "least_change_taken_as_resolved": "0.65 eV"}, "hole barrier": {"bar": "missed, with an error in a change of substrate of 0.80 eV, against a bar of 0.40 and 1.71 for predicting no change", "least_change_taken_as_resolved": "0.8 eV"}}, "failed": {"a barrier's change between two metals on one substrate": "an error of 0.44 eV, against a bar of 0.40 and 0.38 for predicting no change", "work of separation": "an error in a change of 1.04 J/m², against a bar of 0.45 and 0.54 for predicting no change"}}, "known_limit": "Against measurements of liquid metals on crystals with a gap, this method's works of separation did worse than predicting no change. They are those of ideal, clean faces, and can be many times the measured ones, above all on diamond, SiC and nitrides.", "warnings": ["Only those faces of Y₂O₃ that have small cells were tried, so it may have one of lower energy.", "Nothing tests how far the two crystals would react in time, or whether this interface could be grown. Other faces, endings or oxygen contents can give very different values."], "substrate": {"formula": "Y2O3", "space_group": "Ia-3", "lattice_lengths_A": [10.585, 10.585, 10.585], "face": "(110)", "cells_in_the_ending": 1, "outer_planes_before_relaxing": "YO₃, Y₃O₂ at 0.4 Å, O at 0.6 Å, Y₃O₃ at 2.1 Å", "on_the_relaxed_bare_face": "each element's outermost atom lies at a depth of 0.0 Å for O and 0.2 Å for Y", "hse06_gap_eV": 5.68, "r2scan_rvv10_gap_without_spin_orbit_coupling_eV": 4.61, "spin_orbit_coupling_included": true, "bare_ionisation_energy_eV": 6.1, "bare_electron_affinity_eV": 0.42}, "film": {"formula": "HfB12", "space_group": "Fm-3m", "lattice_lengths_A": [7.364, 7.364, 7.364], "face": "(110)", "cells_in_the_ending": 1, "outer_planes_before_relaxing": "HfB₂, B₅ at 0.9 Å, B₅ at 1.7 Å, HfB₂ at 2.6 Å", "on_the_relaxed_bare_face": "each element's outermost atom lies at a depth of 0.0 Å for B and 0.0 Å for Hf", "note": "The lattice lengths are the unstrained crystal's, and the bare levels the strained film's.", "bare_work_function_eV": 4.62}, "fit": "2 cells of HfB₁₂(110) on 1 of Y₂O₃(110), with [1-12] along [1-1-1], in 79.2 Å² and 204 atoms; the film is strained by +1.7% and +1.7% in the plane and −0.3% along its normal", "values": {"electron_barrier_eV": 1.78, "hole_barrier_eV": 3.9, "work_of_separation_J_per_m2": 2.65, "shortest_distance_across_A": 1.48, "interface_dipole_eV": 2.42}, "standard_errors": {}, "definitions": {"electron_barrier_eV": "The substrate's conduction edge less the Fermi level.", "hole_barrier_eV": "The Fermi level less the substrate's valence edge.", "work_of_separation_J_per_m2": "The energy to part the interface into two relaxed slabs, with the film still strained.", "shortest_distance_across_A": "The shortest distance between an atom of the substrate and one of the film.", "interface_dipole_eV": "How far joining raises the film's levels against the substrate's, from where a common vacuum level puts them."}, "search": ["the learned potential PET-MAD, with D3's dispersion, relaxed 48 placings of 6 pairs of endings, and has a work of separation of 2.96 J/m² for this one", "Y₂O₃ ends, before relaxing and in one cell of its face, in YO₃, Y₃O₂ at 0.4 Å, O at 0.6 Å, Y₃O₃ at 2.1 Å", "HfB₁₂ ends, before relaxing and in one cell of its face, in HfB₂, B₅ at 0.9 Å, B₅ at 1.7 Å, HfB₂ at 2.6 Å"], "other_endings": ["in the same DFT with Y₂O₃ ending in Y₃O₃, YO₃ at 0.4 Å, YO₃ at 1.9 Å, Y₃O₂ at 2.2 Å, which ranks 0.08 J/m² behind: electron barrier 2.04 eV, hole barrier 3.64 eV, dipole +2.33 eV and work of separation 2.57 J/m², with a bare ionisation energy of 5.92 eV for Y₂O₃ and B–O nearest across (its joined cell's furthest atom, of O, moved 0.57 Å)", "in the same DFT with HfB₁₂ ending in B₅, B₅ at 0.9 Å, HfB₂ at 1.8 Å, B₅ at 2.6 Å, which ranks 0.17 J/m² behind: electron barrier 0.85 eV, hole barrier 4.83 eV, dipole +3.29 eV and work of separation 2.34 J/m², with a bare work function of 4.55 eV for HfB₁₂ and B–O nearest across (its joined cell's furthest atom, of B, moved 0.74 Å; less sure, for a field in a slab)"], "bonding": "shortest distance across 1.48 Å (B–O, the film's atom first); contacts within 1.17 times their covalent radii and 0.7 Å of both atoms' shortest: B–O 3.8 per nm² at 1.48–1.56 Å, Hf–O 2.5 per nm² at 2.08–2.10 Å, B–Y 17.7 per nm² at 2.60–3.17 Å", "structure": {"cell_A": [[9.167, 0.0, 0.0], [-3.056, 8.643, 0.0], [0.0, 0.0, 40.96]], "symbols": "Y O O O Y Y O O O Y O Y O O Y Y O O Y O Y O O O Y Y O O O Y O Y O O Y Y O O Y O Y O O O Y Y O O O Y O Y O O Y Y O O Y O Y O O O Y Y O O O Y O Y O O Y Y O O Y O Y O O O Y Y O O O Y O Y O O Y Y O O Y O B B B B B B B B B B Hf B B B B B B B B B B B B Hf B B B B B B B B B B B B Hf B B B B B B B B B B B B Hf B B B B B B B B B B B B Hf B B B B B B B B B B B B Hf B B B B B B B B B B B B Hf B B B B B B B B B B B B Hf B B", "substrate_atoms": 100, "positions_from_the_learned_potential_A": [[1.74, 5.12, 6.66], [5.42, 8.01, 6.63], [5.15, 0.82, 6.61], [3.93, 5.14, 6.7], [4.38, 2.93, 6.86], [-1.75, 7.26, 6.87], [6.49, 3.27, 7.01], [2.05, 3.07, 6.95], [-0.43, 5.52, 6.82], [7.31, 1.18, 7.03], [-0.76, 8.55, 8.24], [4.39, 6.61, 8.24], [2.04, 6.4, 8.37], [-0.49, 2.27, 8.52], [-1.5, 4.28, 8.49], [1.5, 8.62, 8.56], [6.6, 6.33, 8.64], [4.02, 2.17, 8.88], [1.69, 2.01, 8.84], [6.79, 0.09, 8.89], [-1.33, 7.4, 10.25], [6.59, 3.25, 10.3], [4.07, 5.61, 10.28], [-0.47, 5.26, 10.39], [1.73, 5.68, 10.48], [7.82, 1.37, 10.47], [2.05, 3.47, 10.55], [0.84, 7.84, 10.63], [0.85, 0.79, 10.64], [4.4, 3.39, 10.71], [3.92, 8.64, 12.01], [7.44, 4.46, 12.09], [-2.33, 6.71, 12.1], [3.78, 1.84, 12.25], [4.58, 6.48, 12.33], [1.53, 2.16, 12.33], [-0.73, 2.48, 12.42], [2.33, 6.25, 12.57], [1.73, 8.5, 12.58], [5.25, 4.33, 12.65], [7.84, 0.94, 13.96], [2.19, 3.52, 14.04], [-0.86, 5.12, 14.05], [0.99, 0.85, 14.12], [-1.73, 7.28, 14.21], [4.38, 2.96, 14.21], [0.47, 7.7, 14.29], [5.12, 7.38, 14.36], [5.64, 1.08, 14.37], [1.33, 5.54, 14.45], [5.38, 4.23, 15.76], [1.33, 2.3, 15.83], [8.17, 2.12, 15.84], [2.58, 6.62, 16.0], [4.58, 0.0, 16.08], [-1.53, 4.32, 16.08], [3.53, 2.02, 16.16], [-2.06, 6.52, 16.31], [4.78, 6.34, 16.32], [0.73, 4.41, 16.4], [4.78, 3.1, 17.7], [0.47, 7.56, 17.78], [0.99, 1.27, 17.79], [5.64, 0.94, 17.87], [7.84, 1.36, 17.95], [1.73, 5.68, 17.95], [5.12, 7.79, 18.03], [6.97, 3.52, 18.1], [3.92, 5.13, 18.11], [-1.73, 7.7, 18.19], [0.85, 4.32, 19.52], [4.38, 0.13, 19.57], [3.81, 2.39, 19.63], [6.81, 6.17, 19.77], [1.56, 2.16, 19.8], [4.58, 6.48, 19.82], [2.34, 6.81, 19.93], [8.44, 1.92, 20.08], [-1.33, 4.2, 20.06], [-0.86, 8.64, 20.05], [1.73, 5.26, 21.44], [5.18, 7.78, 21.67], [5.29, 0.76, 21.61], [4.06, 5.17, 21.65], [4.42, 2.98, 21.7], [-1.72, 7.32, 21.68], [6.65, 3.4, 21.84], [2.04, 3.11, 21.82], [-0.44, 5.42, 21.88], [7.43, 1.2, 21.83], [2.34, 0.19, 22.82], [4.48, 6.44, 23.43], [2.05, 6.33, 23.47], [-0.65, 2.02, 23.54], [-1.37, 4.33, 23.65], [1.29, 8.6, 23.55], [6.69, 6.29, 23.53], [4.0, 2.2, 23.7], [1.67, 2.07, 23.74], [3.67, 8.43, 24.41], [0.05, 3.24, 34.35], [1.69, 0.56, 34.24], [5.74, 2.17, 34.29], [0.02, 8.21, 34.24], [3.25, 3.94, 34.29], [1.03, 2.07, 33.68], [6.21, 0.63, 33.95], [1.67, 8.09, 33.69], [1.64, 3.86, 33.95], [4.62, 3.23, 33.7], [3.41, 1.52, 32.55], [-0.65, 2.26, 32.96], [1.41, 5.17, 32.8], [4.88, 3.59, 32.01], [5.92, 0.79, 32.01], [0.88, 2.18, 31.92], [1.89, 3.63, 32.01], [1.83, 8.0, 31.93], [5.45, 2.16, 31.12], [1.34, 0.78, 31.12], [3.34, 3.65, 31.12], [0.35, 7.96, 31.12], [0.34, 3.65, 31.1], [1.86, 5.81, 30.23], [3.88, 2.18, 30.23], [2.89, 0.79, 30.23], [0.29, 3.6, 29.43], [1.35, 0.79, 29.32], [5.43, 2.18, 29.34], [0.36, 7.97, 29.33], [3.36, 3.65, 29.34], [0.87, 2.17, 28.48], [5.91, 0.75, 28.59], [1.82, 7.96, 28.47], [1.85, 3.63, 28.6], [4.91, 3.65, 28.41], [3.44, 1.57, 27.86], [8.41, 2.11, 27.75], [1.29, 5.03, 27.71], [5.0, 3.78, 26.69], [5.83, 0.7, 26.87], [0.61, 2.19, 26.66], [1.84, 3.5, 26.86], [1.91, 7.72, 26.64], [5.38, 2.06, 25.99], [1.08, 0.67, 25.86], [3.26, 3.53, 25.93], [0.34, 7.66, 25.82], [0.4, 3.77, 25.85], [1.72, 5.65, 25.36], [3.82, 2.02, 25.17], [2.78, 0.58, 25.59], [3.11, 7.56, 34.35], [4.75, 4.88, 34.24], [-0.37, 6.49, 34.29], [6.13, 3.89, 34.24], [-2.86, 8.26, 34.29], [4.09, 6.39, 33.68], [0.1, 4.95, 33.95], [7.78, 3.77, 33.69], [4.69, 8.18, 33.95], [-1.49, 7.55, 33.7], [6.47, 5.84, 32.55], [2.41, 6.58, 32.96], [7.52, 0.85, 32.8], [-1.24, 7.91, 32.01], [-0.2, 5.12, 32.01], [3.94, 6.5, 31.92], [4.95, 7.95, 32.01], [-1.23, 3.68, 31.93], [-0.67, 6.49, 31.12], [4.4, 5.1, 31.12], [-2.77, 7.97, 31.12], [6.46, 3.64, 31.12], [3.39, 7.97, 31.1], [7.97, 1.49, 30.23], [-2.23, 6.5, 30.23], [5.95, 5.11, 30.23], [3.37, 7.91, 29.42], [4.42, 5.1, 29.31], [-0.68, 6.51, 29.35], [6.44, 3.66, 29.31], [-2.74, 7.96, 29.34], [3.93, 6.47, 28.45], [-0.22, 5.09, 28.59], [-1.26, 3.66, 28.47], [4.94, 7.91, 28.57], [-1.18, 7.98, 28.45], [6.5, 5.88, 27.83], [2.3, 6.41, 27.72], [7.44, 0.7, 27.75], [-1.09, 8.1, 26.76], [-0.36, 5.05, 26.84], [3.66, 6.48, 26.61], [4.93, 7.81, 26.83], [-1.15, 3.43, 26.64], [-0.84, 6.43, 25.89], [4.08, 4.99, 25.72], [-2.76, 7.81, 25.92], [6.45, 3.33, 25.76], [3.45, 8.06, 25.84], [7.9, 1.35, 25.41], [6.73, 6.29, 25.04], [5.77, 4.88, 25.47]], "relaxed_positions_A": [[1.74, 5.12, 6.66], [5.42, 8.01, 6.63], [5.15, 0.82, 6.61], [3.93, 5.14, 6.7], [4.38, 2.93, 6.86], [-1.75, 7.26, 6.87], [6.49, 3.27, 7.01], [2.05, 3.07, 6.95], [-0.43, 5.52, 6.82], [7.31, 1.18, 7.03], [-0.76, 8.55, 8.24], [4.39, 6.61, 8.24], [2.04, 6.4, 8.37], [-0.49, 2.27, 8.52], [-1.5, 4.28, 8.49], [1.5, 8.62, 8.56], [6.6, 6.33, 8.64], [4.02, 2.17, 8.88], [1.69, 2.01, 8.84], [6.79, 0.09, 8.89], [-1.33, 7.4, 10.25], [6.59, 3.25, 10.3], [4.07, 5.61, 10.28], [-0.47, 5.26, 10.39], [1.73, 5.68, 10.48], [7.82, 1.37, 10.47], [2.05, 3.47, 10.55], [0.84, 7.84, 10.63], [0.85, 0.79, 10.64], [4.4, 3.39, 10.71], [3.92, 8.64, 12.01], [7.44, 4.46, 12.09], [-2.33, 6.71, 12.1], [3.78, 1.84, 12.25], [4.58, 6.48, 12.33], [1.53, 2.16, 12.33], [-0.73, 2.48, 12.42], [2.33, 6.25, 12.57], [1.73, 8.5, 12.58], [5.25, 4.33, 12.65], [7.84, 0.94, 13.96], [2.19, 3.52, 14.04], [-0.86, 5.12, 14.05], [0.99, 0.85, 14.12], [-1.73, 7.28, 14.21], [4.38, 2.96, 14.21], [0.47, 7.7, 14.29], [5.12, 7.38, 14.36], [5.64, 1.08, 14.37], [1.33, 5.54, 14.45], [5.38, 4.23, 15.76], [1.33, 2.3, 15.83], [8.17, 2.12, 15.84], [2.58, 6.62, 16.0], [4.58, 0.0, 16.08], [-1.53, 4.32, 16.08], [3.53, 2.02, 16.16], [-2.06, 6.52, 16.31], [4.78, 6.34, 16.32], [0.73, 4.41, 16.4], [4.78, 3.1, 17.7], [0.47, 7.56, 17.78], [0.99, 1.27, 17.79], [5.64, 0.94, 17.87], [7.84, 1.36, 17.95], [1.73, 5.68, 17.95], [5.12, 7.79, 18.03], [6.97, 3.52, 18.1], [3.92, 5.13, 18.11], [-1.73, 7.7, 18.19], [0.86, 4.32, 19.5], [4.37, 0.13, 19.58], [3.81, 2.39, 19.6], [6.82, 6.17, 19.76], [1.56, 2.15, 19.81], [4.58, 6.49, 19.84], [2.33, 6.8, 19.91], [8.44, 1.92, 20.06], [-1.32, 4.21, 20.07], [-0.87, 8.64, 20.04], [1.74, 5.27, 21.46], [5.18, 7.79, 21.66], [5.3, 0.75, 21.57], [4.06, 5.18, 21.64], [4.42, 2.99, 21.7], [-1.72, 7.31, 21.7], [6.66, 3.39, 21.81], [2.03, 3.12, 21.8], [-0.43, 5.41, 21.87], [7.43, 1.21, 21.84], [2.37, 0.19, 22.79], [4.47, 6.47, 23.44], [2.09, 6.34, 23.46], [-0.64, 2.04, 23.53], [-1.39, 4.33, 23.64], [1.32, 8.61, 23.55], [6.66, 6.25, 23.5], [4.0, 2.2, 23.64], [1.69, 2.06, 23.73], [3.66, 8.44, 24.41], [0.04, 3.24, 34.37], [1.69, 0.55, 34.26], [5.73, 2.17, 34.31], [0.01, 8.21, 34.26], [3.24, 3.94, 34.31], [1.03, 2.07, 33.71], [6.2, 0.62, 33.97], [1.66, 8.09, 33.71], [1.63, 3.86, 33.97], [4.61, 3.23, 33.72], [3.41, 1.51, 32.57], [-0.65, 2.26, 32.98], [1.4, 5.17, 32.82], [4.87, 3.59, 32.03], [5.91, 0.79, 32.03], [0.88, 2.18, 31.94], [1.89, 3.63, 32.03], [1.82, 8.0, 31.95], [5.44, 2.16, 31.14], [1.33, 0.77, 31.14], [3.33, 3.65, 31.14], [0.34, 7.96, 31.14], [0.33, 3.65, 31.12], [1.85, 5.8, 30.25], [3.87, 2.18, 30.25], [2.89, 0.79, 30.25], [0.29, 3.61, 29.46], [1.34, 0.76, 29.35], [5.39, 2.19, 29.34], [0.34, 7.97, 29.34], [3.37, 3.63, 29.35], [0.82, 2.15, 28.55], [5.86, 0.76, 28.59], [1.81, 7.94, 28.5], [1.86, 3.59, 28.6], [4.91, 3.67, 28.4], [3.36, 1.54, 27.91], [8.39, 2.09, 27.74], [1.28, 5.01, 27.75], [4.99, 3.8, 26.69], [5.82, 0.71, 26.87], [0.63, 2.19, 26.71], [1.83, 3.52, 26.85], [1.93, 7.7, 26.65], [5.36, 2.06, 25.98], [1.11, 0.66, 25.86], [3.25, 3.53, 25.92], [0.33, 7.66, 25.82], [0.37, 3.7, 25.84], [1.69, 5.62, 25.37], [3.84, 2.06, 25.13], [2.78, 0.56, 25.56], [3.1, 7.56, 34.37], [4.74, 4.87, 34.26], [-0.38, 6.49, 34.31], [6.12, 3.89, 34.26], [-2.87, 8.26, 34.31], [4.08, 6.39, 33.71], [0.09, 4.94, 33.97], [7.77, 3.77, 33.71], [4.69, 8.18, 33.97], [-1.5, 7.55, 33.72], [6.46, 5.83, 32.57], [2.4, 6.58, 32.98], [7.52, 0.85, 32.82], [-1.24, 7.91, 32.03], [-0.2, 5.11, 32.03], [3.93, 6.5, 31.94], [4.94, 7.95, 32.03], [-1.24, 3.68, 31.95], [-0.67, 6.48, 31.14], [4.39, 5.1, 31.14], [-2.78, 7.97, 31.14], [6.45, 3.64, 31.14], [3.39, 7.97, 31.12], [7.96, 1.48, 30.25], [-2.24, 6.5, 30.25], [5.94, 5.11, 30.25], [3.37, 7.93, 29.44], [4.41, 5.09, 29.33], [-0.7, 6.51, 29.36], [6.43, 3.65, 29.34], [-2.73, 7.93, 29.35], [3.89, 6.47, 28.49], [-0.26, 5.08, 28.59], [-1.26, 3.62, 28.53], [4.94, 7.88, 28.57], [-1.18, 7.98, 28.44], [6.5, 5.82, 27.87], [2.27, 6.39, 27.73], [7.42, 0.69, 27.78], [-1.1, 8.06, 26.74], [-0.32, 5.03, 26.82], [3.61, 6.52, 26.61], [4.91, 7.83, 26.83], [-1.15, 3.44, 26.68], [-0.8, 6.38, 25.88], [4.09, 4.99, 25.74], [-2.81, 7.83, 25.9], [6.43, 3.35, 25.77], [3.44, 8.08, 25.83], [7.9, 1.36, 25.42], [6.76, 6.34, 25.05], [5.77, 4.9, 25.48]], "largest_force_eV_per_A": 0.064}, "run_times": ["structure search with the learned potential PET-MAD and D3 (204 atoms): 604 s on 16 vCPUs (Intel Xeon).", "r²SCAN+rVV10 potentials and edges of a bulk crystal in our DFT code (40 atoms): 9 s on 16 vCPUs (AMD EPYC).", "HSE06 band edges of a bulk crystal in our DFT code (40 atoms): 12 s on 60 vCPUs (AMD EPYC).", "r²SCAN+rVV10 relaxation of a slab in our DFT code, 7 runs (100 to 204 atoms): 79 to 1,151 s each on 16 vCPUs (Intel Xeon).", "r²SCAN+rVV10 single point of a slab in our DFT code, 7 runs (100 to 204 atoms): 46 to 777 s each on 16 vCPUs (AMD EPYC, Intel Xeon)."]}